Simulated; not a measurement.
{"formula": "Ta2Rh5Ga", "space_group": "Pbam", "property": "orbital make-up of the electronic states", "method": {"name": "r²SCAN, with Löwdin's projections of the states", "program": "our DFT code", "known_error": "In our tests on 61 crystals, our DFT code and VASP agreed within 0.05 eV on a centre and 1 point on a share nine times in ten, but another choice of orbitals often changes a share by 10 to 60% of itself, and typically moves a centre by 0.1 eV, or by 0.3 for an early metal's d and 0.7 for a metal's p."}, "notes": ["Our DFT code projects the states on free atoms' orbitals, made orthogonal by Löwdin's method, and our own script averages over energy, so counts and shares are approximate.", "A shell's centre is the mean energy of the middle 80% of its filled states, over all its element's atoms, and its marks are the means around their 10% and 90% points. Its count includes its share of the bonds, so a formally empty shell has one too.", "Energies are from the Fermi level, and states are counted down to −12 eV, or −17 for Ta 5d, Ga 4s and Ga 4p. A shell may have gaps between its marks, so its centre is a mean and needn't be a level. Weight in a distant band can pull a mark far out, and the centre too.", "Densities of states are of both spins, and are converged to about 5%, except beside narrow peaks and in dips. Those at the Fermi level are averaged over about 0.1 eV, so beside a steep edge they take in its tail.", "The rest of the states lies in shells that aren't named, such as most elements' outer s, or in no orbital, as between the atoms. Most metals' empty p shells aren't projected on, so their neighbours' counts and shares take in part of that weight.", "These states are calculated without spin–orbit coupling, which would split Ta 5d."], "structure": {"cell": {"a": 5.444, "b": 10.688, "c": 4}, "sites": [["Ta", "4g", 0.1855, 0.14, 0], ["Rh", "2b", 0, 0, 0.5], ["Rh", "4g", 0.1979, 0.3899, 0], ["Rh", "4h", 0.0648, 0.7445, 0.5], ["Ga", "2d", 0, 0.5, 0.5]], "relaxed_in": "r²SCAN", "starting_structure": "a guess, made by putting other elements into another crystal's structure, and relaxing or resizing it with learned potentials"}, "values": {"filled_shells": {"Ta 5d": {"electrons_per_atom": 3.7, "centre_eV": -3.98, "lower_mark_eV": -6.0, "upper_mark_eV": -1.6}, "Rh 4d": {"electrons_per_atom": 8.3, "centre_eV": -3.4, "lower_mark_eV": -5.6, "upper_mark_eV": -1.3}, "Ga 4s": {"electrons_per_atom": 1.1, "centre_eV": -8.1, "lower_mark_eV": -9.3, "upper_mark_eV": -3.7}, "Ga 4p": {"electrons_per_atom": 2.4, "centre_eV": -4.19, "lower_mark_eV": -6.6, "upper_mark_eV": -1.5}}, "states_at_the_fermi_level_per_eV_per_atom": 0.13, "mean_states_per_eV_per_atom_in_ranges_from_the_fermi_level": {"−1.5 to 0 eV": 0.5, "−0.3 to 0 eV": 0.18, "0 to 0.3 eV": 0.13, "0 to 1.5 eV": 0.88}, "shares_at_the_fermi_level_percent": {"Rh 4d": 49, "Ta 5d": 29, "Ga 4p": 7, "Ga 4s": 2, "the rest": 12}, "states_at_the_fermi_level_per_eV_per_atom_of_its_element": {"Ta 5d": 0.15, "Rh 4d": 0.1, "Ga 4s": 0.018, "Ga 4p": 0.073}}, "ground_state": {"method": "r²SCAN", "program": "our DFT code", "energy_above_hull_meV_per_atom": 0, "magnetic_order": "none"}, "notes_on_the_results": {"notes": ["Within 1.5 eV of the Fermi level the density of states, per eV and atom and averaged over about 0.1 eV, is highest (1.41) at +1.00 eV. Within 1.5 eV of the Fermi level it is lowest (0.12) at +0.10 eV."]}, "run_times": {"this_property": ["Our DFT code, r²SCAN single point with density of states (16 atoms, 252 k-points, 1,224-point k-mesh for the density of states): 51 s on 16 vCPUs (AMD EPYC)."]}}